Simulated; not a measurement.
{"film": "amorphous In–Ga–Zn oxide (In:Ga:Zn = 2:1:3)", "defect": "an oxygen vacancy", "series": "Oxygen vacancies in amorphous In–Ga–Zn oxide (In:Ga:Zn = 2:1:3), from site to site", "method": "Plane-wave PAW DFT in our DFT code, at the one k-point (¼, ¼, ¼) and at the film's own fixed lattice. r²SCAN found the structures, with the middle of a smooth cutoff at 330 eV in the searches and then at 540 eV. HSE06, DD-PBE0 and HISS are single points at those structures, at 510 eV. DD-PBE0 has 1/ε∞ = 0.26 of exact exchange, by the film's calculated ε∞, and HISS is a double range-separated hybrid. An even number of electrons was relaxed without spin, and then tested for a lower magnetic state in r²SCAN, but in the hybrids only at saddles with a narrow gap. \"HSE06, relaxed\" is no single point, but has each structure converged again in HSE06. At each charge DFT relaxed starting structures about the site, and for a full shell that stayed there a learned potential proposed more. The lowest form at the site was taken, which needn't be the lowest in the cell. Where hops were searched, it then settled, step by step, into any lower minimum that it reaches with its electrons kept, either over less than 0.2 eV or, if that minimum is no hop away, by a way no higher than its lowest hop. Values are for the settled form unless they say otherwise. A vacancy lies at that O site of the perfect film which is left over when all O are matched to those by the least movement, so it can move while trapped electrons stay on some of the same metals. An ionised one often settles at another site, and its main level then includes that move. Annealing, which wasn't done, would let an ionised one find lower sites and the glass close up further about it, and so raise its levels. A hop moves an O or H by over 1.5 Å to another site, or changes what an H is bonded to. It keeps any trapped electrons at every minimum and saddle on its way, and in r²SCAN has a barrier back of at least 0.15 eV. Its barrier is r²SCAN's highest saddle over the start, with no zero-point energy or correction for images. Where it has several, those within 0.1 eV of that one were tested too, and some lower ones, as where its prefactor is large. Its rate adds the waiting time over any of them that lengthens the wait by a quarter or more in some method. An untested one may still be the slowest. A rate is along that one way, and counts no time in any minimum but the start. A hop's end may fall further. A single hop may be undone, so these aren't the activation energies of diffusion. Climbing-image nudged elastic bands (NEBs) ran towards the likeliest neighbouring minima. A saddle was sought at each hump, and any that converged was relaxed down both sides, until saddles, or NEBs with no hump, joined the two ends, or a few rounds had run. The lowest hops found are given, with each sort of end in turn. Rates are from harmonic transition-state theory with quantum modes and no thermal expansion, times Skodje and Truhlar's tunnelling factor for a parabolic barrier. A prefactor is one saddle's rate divided by exp(−barrier/kT), so it includes the zero-point energy, which the barrier leaves out. Every method's rate has r²SCAN's prefactor, in which any other mode within 15 cm⁻¹ of zero counts as 15. The modes are the whole cell's, at the lower cutoff. Structures and charges are r²SCAN's. In, Ga and Zn count as bonded to O within 2.65, 2.35 and 2.5 Å, and to H within 2.45, 2.2 and 2.25. A bond to O is broken or made if it passes that by 0.15 Å on both sides. Coordinates are in Å from the O, the vacant site, the H or the middle of two H.", "film's_making": "The film is modelled by 7 cubic, periodic and stoichiometric cells of 162 atoms, with no surface and no hydrogen of their own. A learned potential cooled each from a melt, at 10 K/ps from 1,900 to 700 K, at no pressure. 3 more of this film's cells were dropped for beginning to crystallise. r²SCAN relaxed the cells to zero pressure, though a cube keeps a shear stress of about 1 GPa, and aged them: it put a vacancy (neutral, and +2) or a proton at each O, or a hydride beside each metal atom, relaxed, undid that and relaxed again, and kept any form that was over 0.04 eV lower with no O–O or metal–metal bond. A wider search can still find lower ones. A sputtered or ALD film isn't made so, and its structure may differ.", "known_errors": "At 34 sites r²SCAN's search was repeated with twice the effort and another seed. Of their 50 lowest barriers, 37 stayed within 0.05 eV. The rest moved by a median of 24%, and three several-fold, mostly as the defect began in another form. At the full cutoff and with opposite finite differences, 12 hops' r²SCAN prefactors moved by 0.08 of a decade (root mean square; 20%), but the harmonic approximation itself wasn't tested. Converged again in cells eight times as large, in r²SCAN at the lower cutoff, 61 barriers moved by 0.10 eV (root mean square; 12% of their mean), and most where the defect rearranges the film widely. Nine more had saddles whose filled level lay over r²SCAN's conduction edge or within 0.3 eV of it, and at least four of those ionised. Even with their electrons kept at the defect, the nine fell by 25% on average (17% in HSE06 at those structures), and two by over 75%. At the same structures, 31 r²SCAN barriers differed in VASP by 0.05 eV (root mean square; 6%). Against the RPA at the same structures, 36 barriers of defects with H were on average 12% lower in r²SCAN, and 7 to 8% in HSE06 and DD-PBE0, while HISS's scattered by 12%. For 24 of bare vacancies, the root mean square difference was 5% in HSE06 and DD-PBE0, 10% in r²SCAN and 14% in HISS. ", "lab_check": "We found no measured barrier or rate that is known to be this defect's, so these values are unchecked. Models of films' anneals and transistors' drift that were built on like calculations have missed their tests against measurements.", "cell": {"atoms": "In24 Ga12 Zn36 O90", "side_Å": 12.76, "film's_density_g/cm³": 6.06}, "site": "cell 7, site 80 (GaZn2), an O that was chosen at random, apart from its cell's others", "charges": [{"charge": "+2", "start": {"vacant_O_site_in_the_perfect_film": {"its_metals_(and_how_many_O_each_has)": "Ga at 1.78 Å (4 O), Zn at 1.88 Å (4 O), Zn at 1.97 Å (4 O)", "Bader_charge_e": -1.29, "electron's_potential_energy_over_the_mean_at_O_eV": 0.37}}, "search": "11 relaxations at neighbouring places, 56 NEBs and 52 saddles, after pooling with another search in this cell", "hops": [{"hop": "the vacancy moves", "saddles_on_the_way": 7, "at_the_highest": "a rearrangement on the way", "film's_change": {"furthest_move": "O by 1.61 Å", "move_over_0.5_Å": "9 O, 2 In, 1 Ga and 1 Zn", "bonds_broken": "6 In–O, 2 Ga–O and 6 Zn–O", "bonds_made": "4 In–O, 2 Ga–O and 3 Zn–O"}, "saddle": {"its_unstable_mode_moves_most": "O", "moving_O's_metals": "Zn at 1.94 Å (4 O), In at 2.09 Å (6 O), Zn at 2.32 Å (5 O)", "atoms_within_3.5_Å_of_the_moving_O_xyz": "O 0.00 0.00 0.00; Zn 1.57 -1.13 0.17; In -1.14 1.75 -0.10; Zn -0.35 -0.47 2.24; Ga 0.67 0.50 -2.29; O 1.76 -1.10 -1.81; O 0.84 2.68 0.53; O -0.74 1.79 -2.23; O -0.98 -2.33 1.70; O 2.91 0.15 0.94; O -3.06 0.78 -0.63; O 0.33 1.47 3.15", "imaginary_wavenumber_cm⁻¹": 215}, "end": {"metals_about_the_emptied_site": "InGaZn"}, "end_over_the_start_eV": {"r²SCAN": 0.12, "HSE06": -0.04, "DD-PBE0": -0.04, "HISS": -0.2, "HSE06, relaxed": -0.02}, "barrier_eV": {"r²SCAN": 0.64, "HSE06": 0.57, "DD-PBE0": 0.58, "HISS": 0.56, "HSE06, relaxed": 0.6}, "barrier's_range_across_methods": {"eV": 0.08, "percent_of_their_mean": 13}, "zero-point_change_eV": 0.02, "rates": {"100 °C": {"prefactor_THz": 0.048, "log10_of_the_rate_per_second": {"r²SCAN": 2.1, "HSE06": 3.0, "DD-PBE0": 2.9, "HISS": 3.1, "HSE06, relaxed": 2.6}, "range_in_decades": 1.1}, "250 °C": {"prefactor_THz": 0.049, "log10_of_the_rate_per_second": {"r²SCAN": 4.5, "HSE06": 5.2, "DD-PBE0": 5.1, "HISS": 5.3, "HSE06, relaxed": 4.9}, "range_in_decades": 0.8}, "400 °C": {"prefactor_THz": 0.05, "log10_of_the_rate_per_second": {"r²SCAN": 5.9, "HSE06": 6.4, "DD-PBE0": 6.4, "HISS": 6.5, "HSE06, relaxed": 6.2}, "range_in_decades": 0.6}}}, {"hop": "the vacancy moves", "saddles_on_the_way": 4, "at_the_highest": "a rearrangement on the way", "film's_change": {"furthest_move": "Ga by 2.06 Å", "move_over_0.5_Å": "1 Ga, 7 O, 2 In and 3 Zn", "bonds_broken": "6 In–O, 3 Ga–O and 5 Zn–O", "bonds_made": "3 In–O, 2 Ga–O and 3 Zn–O"}, "saddle": {"its_unstable_mode_moves_most": "Ga", "moving_O's_metals": "Ga at 1.86 Å (4 O), Zn at 1.96 Å (4 O), In at 2.36 Å (5 O)", "atoms_within_3.5_Å_of_the_moving_O_xyz": "O 0.00 0.00 0.00; Ga 0.18 1.53 1.05; Zn -1.58 0.20 -1.13; In 1.72 0.96 -1.30; Ga 0.65 -2.48 0.37; O 1.10 2.62 -0.13; O 1.45 1.01 2.28; O 0.62 -2.25 -1.80; O -1.14 -2.70 0.37; Zn -2.40 -1.47 1.12; O 0.60 0.47 -2.94; O -3.11 0.06 0.23; O 3.14 -0.16 -0.24; O -1.35 2.52 1.42", "imaginary_wavenumber_cm⁻¹": 86}, "end": {"metals_about_the_emptied_site": "Zn4"}, "end_over_the_start_eV": {"r²SCAN": -0.29, "HSE06": -0.54, "DD-PBE0": -0.56, "HISS": -0.88, "HSE06, relaxed": -0.51}, "barrier_eV": {"r²SCAN": 1.19, "HSE06": 1.15, "DD-PBE0": 1.14, "HISS": 1.06, "HSE06, relaxed": 1.16}, "barrier's_range_across_methods": {"eV": 0.13, "percent_of_their_mean": 12}, "zero-point_change_eV": 0.01, "rates": {"100 °C": {"prefactor_THz": 7.5, "log10_of_the_rate_per_second": {"r²SCAN": -3.3, "HSE06": -2.6, "DD-PBE0": -2.5, "HISS": -1.4, "HSE06, relaxed": -2.7}, "range_in_decades": 1.8}, "250 °C": {"prefactor_THz": 8.7, "log10_of_the_rate_per_second": {"r²SCAN": 1.4, "HSE06": 1.9, "DD-PBE0": 1.9, "HISS": 2.7, "HSE06, relaxed": 1.8}, "range_in_decades": 1.3}, "400 °C": {"prefactor_THz": 9.2, "log10_of_the_rate_per_second": {"r²SCAN": 4.0, "HSE06": 4.4, "DD-PBE0": 4.4, "HISS": 5.0, "HSE06, relaxed": 4.3}, "range_in_decades": 1.0}}}, {"hop": "the vacancy moves", "saddles_on_the_way": 6, "at_the_highest": "a rearrangement on the way", "film's_change": {"furthest_move": "Ga by 1.74 Å", "move_over_0.5_Å": "1 Ga, 6 O, 1 In and 3 Zn", "bonds_broken": "7 In–O, 3 Ga–O and 5 Zn–O", "bonds_made": "3 In–O, 2 Ga–O and 4 Zn–O"}, "saddle": {"its_unstable_mode_moves_most": "O", "moving_O's_metals": "Zn at 1.93 Å (4 O), In at 2.11 Å (5 O), In at 2.42 Å (6 O)", "atoms_within_3.5_Å_of_the_moving_O_xyz": "O 0.00 0.00 0.00; Zn 0.42 0.66 1.76; In -0.96 1.56 -1.04; In 0.17 -1.61 -1.79; Ga -1.25 -1.75 1.22; O 0.18 -1.24 2.45; O -0.18 -2.75 0.01; Zn 2.37 0.73 -1.26; O 0.96 1.96 -1.82; O -1.84 -1.30 -1.80; O -2.81 1.09 0.26; O 2.26 -1.18 -1.85; O -1.12 1.90 2.46", "imaginary_wavenumber_cm⁻¹": 123}, "end": {"metals_about_the_emptied_site": "InZn3"}, "end_over_the_start_eV": {"r²SCAN": 0.25, "HSE06": 0.02, "DD-PBE0": 0.01, "HISS": -0.31, "HSE06, relaxed": 0.05}, "barrier_eV": {"r²SCAN": 1.22, "HSE06": 1.2, "DD-PBE0": 1.19, "HISS": 1.11, "HSE06, relaxed": 1.24}, "barrier's_range_across_methods": {"eV": 0.12, "percent_of_their_mean": 10}, "zero-point_change_eV": 0.04, "rates": {"100 °C": {"prefactor_THz": 0.61, "log10_of_the_rate_per_second": {"r²SCAN": -4.7, "HSE06": -4.5, "DD-PBE0": -4.4, "HISS": -3.3, "HSE06, relaxed": -4.9}, "range_in_decades": 1.6}, "250 °C": {"prefactor_THz": 0.79, "log10_of_the_rate_per_second": {"r²SCAN": 0.1, "HSE06": 0.3, "DD-PBE0": 0.4, "HISS": 1.2, "HSE06, relaxed": 0.0}, "range_in_decades": 1.2}, "400 °C": {"prefactor_THz": 0.89, "log10_of_the_rate_per_second": {"r²SCAN": 2.8, "HSE06": 2.9, "DD-PBE0": 3.0, "HISS": 3.6, "HSE06, relaxed": 2.7}, "range_in_decades": 0.9}}}]}, {"charge": "0", "start": {"vacant_O_site_in_the_perfect_film": {"its_metals_(and_how_many_O_each_has)": "Ga at 1.78 Å (4 O), Zn at 1.88 Å (4 O), Zn at 1.97 Å (4 O)", "Bader_charge_e": -1.29, "electron's_potential_energy_over_the_mean_at_O_eV": 0.37}, "trapped_electrons": {"of_the_highest_filled_level": "Ga with 3 O has 20% (and gains 0.78 e), Zn with 3 O has 16% (and gains 0.38 e)", "closest_of_those_metals": "Ga–Zn at 2.59 Å, against 3.45 in the perfect film"}}, "search": "12 relaxations at neighbouring places, 18 NEBs and 19 saddles", "ionising": "It can give electrons to the conduction band. In r²SCAN the lowest such way found has its top 0.81 eV over the start. That is only an upper bound, and has no rate, since the band lies well over its true edge at this k-point. That way is lower than any hop that was found at this charge, so in r²SCAN it would probably ionise first.", "hops": [{"hop": "the vacancy moves", "saddles_on_the_way": 1, "film's_change": {"furthest_move": "O by 2.77 Å", "move_over_0.5_Å": "2 O and 1 In", "bonds_broken": "4 In–O", "bonds_made": "2 In–O and 2 Zn–O"}, "saddle": {"its_unstable_mode_moves_most": "O", "moving_O's_metals": "Ga at 1.81 Å (3 O), Zn at 2.09 Å (5 O), In at 2.27 Å (4 O), In at 2.29 Å (4 O)", "atoms_within_3.5_Å_of_the_moving_O_xyz": "O 0.00 0.00 0.00; Ga -1.71 -0.36 0.47; Zn 0.89 1.84 0.44; In 1.24 -1.90 0.06; In 0.64 -0.21 -2.19; O 1.00 1.88 -1.62; O -1.38 -2.07 1.10; O 1.92 0.72 1.89; O -1.22 -0.15 -3.01; Zn 1.19 -0.73 2.94; O -3.20 -0.46 -0.57; O -0.71 3.18 0.99", "imaginary_wavenumber_cm⁻¹": 169}, "end": {"trapped_electrons": {"in_a_bond_whose_level_is_mixed_with_r²SCAN's_highest_valence_state,_or_lies_under_it": "In with 4 O (and gains 0.51 e), In with 3 O (and gains 0.67 e)", "closest_of_those_metals": "In–In at 2.73 Å, against 3.52 in the perfect film"}, "metals_about_the_emptied_site": "In2GaZn"}, "end_over_the_start_eV": {"r²SCAN": 0.06, "HSE06": -0.07, "DD-PBE0": -0.07, "HISS": -0.13, "HSE06, relaxed": -0.08}, "barrier_eV": {"r²SCAN": 1.31, "HSE06": 1.42, "DD-PBE0": 1.46, "HISS": 1.58, "HSE06, relaxed": 1.43}, "barrier's_range_across_methods": {"eV": 0.27, "percent_of_their_mean": 18}, "zero-point_change_eV": 0.0, "rates": {"100 °C": {"prefactor_THz": 6.6, "log10_of_the_rate_per_second": {"r²SCAN": -4.9, "HSE06": -6.3, "DD-PBE0": -7.0, "HISS": -8.5, "HSE06, relaxed": -6.5}, "range_in_decades": 3.6}, "250 °C": {"prefactor_THz": 7.0, "log10_of_the_rate_per_second": {"r²SCAN": 0.2, "HSE06": -0.8, "DD-PBE0": -1.3, "HISS": -2.4, "HSE06, relaxed": -1.0}, "range_in_decades": 2.6}, "400 °C": {"prefactor_THz": 7.1, "log10_of_the_rate_per_second": {"r²SCAN": 3.0, "HSE06": 2.2, "DD-PBE0": 1.9, "HISS": 1.0, "HSE06, relaxed": 2.1}, "range_in_decades": 2.0}}, "notes": ["At the saddle, in HSE06, DD-PBE0 and HISS, two electrons are unpaired, though the structure was found without spin."]}]}], "note_on_the_runs": "A run of rough relaxations has up to four, with the time of all and the steps of the longest.", "run_times": ["rough r²SCAN relaxations of a search, in our DFT code, 6 runs (161 atoms): 371 to 578 s each on 4 vCPUs (AMD EPYC, Intel Xeon).", "rough r²SCAN bands, with their saddles and descents, in our DFT code, 49 runs (161 atoms): 141 to 2,684 s each on 8 vCPUs (AMD EPYC, AMD EPYC 9755, Intel Xeon).", "rough r²SCAN bands, with their saddles and descents, in our DFT code, 25 runs (161 atoms): 227 to 4,611 s each on 4 vCPUs (AMD EPYC, Intel Xeon).", "r²SCAN saddle search and single point, in our DFT code, 5 runs (161 atoms): 267 to 2,139 s each on 8 vCPUs (Intel Xeon).", "a rough r²SCAN saddle and its descents, in our DFT code (161 atoms): 443 s on 4 vCPUs (AMD EPYC 9755).", "single points in HSE06, DD-PBE0, HISS, with the search for lower states, in our DFT code, 8 runs (161 atoms): 36 to 242 s each on one H100.", "HSE06 saddle search and single point, in our DFT code, 4 runs (161 atoms): 30 to 102 s each on one H100.", "r²SCAN relaxation and single point, in our DFT code, 4 runs (161 atoms): 441 to 809 s each on 8 vCPUs (Intel Xeon).", "HSE06 relaxation and single point, in our DFT code, 4 runs (161 atoms): 25 to 34 s each on one H100.", "the whole cell's rough r²SCAN force constants, by finite differences, in our DFT code, 8 runs (161 atoms): 165 to 238 s each on one H100.", "single points in r²SCAN, HSE06, DD-PBE0, HISS, with the search for lower states, in our DFT code, 3 runs (161 atoms): 39 to 56 s each on one H100."]}